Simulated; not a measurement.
{"material": "I4/mmm MoSi₂(001) on I4₁/a ZrGeO₄(001)", "family": "metals on semiconductors and insulators", "design": {"substrate": "ZrGeO4", "film": "MoSi2", "fit": 1}, "method": "One abrupt interface between two stoichiometric slabs in vacuum, at 0 K, with the film strained to the substrate. Indices are on the axes of each space group's standard setting. Each crystal was relaxed beforehand in r²SCAN+rVV10 in VASP. The learned potential PET-MAD ranked its faces and endings, and with D3 chose the arrangement, and but for magnetic metals and some other magnets set the film's thinning and inner displacements and each slab's far face, which DFT holds as they are. r²SCAN+rVV10 in our DFT code (PAW, 480 eV, dipole correction) relaxed up to 6 Å on each side of the interface, and the same atoms of each slab alone, for up to three pairs of endings. The values are those of the pair with the highest work of separation less the cost of its two cuts, which is the potential's less what the bare slabs gain in DFT. Band edges are those of the unstrained bulk crystals in HSE06, plus any spin–orbit shift from r²SCAN in VASP, lined up by the atoms' potentials in each slab's middle, and followed to the interface along any field there.", "check_against_measurements": {"summary": "The barriers were compared with published measurements on 249 pairs, whatever face was measured and with a pair's two barriers related by its measured gap, and were 0.45 eV off for electrons and 0.53 for holes (root mean square), with the largest misses on wide gaps. Their differences between two substrates under one metal beat predicting none, though for electrons only narrowly without the gaps of over 5 eV, but those between two metals on one substrate didn't: they were 0.44 eV off against 0.38, though 70% of those measured at 0.2 eV or more had the right sign. The works were compared with those of 62 pairs, mostly from liquid drops on ceramics or glass and then raised by 28% (the median by which the solid metals' calculated surface energies exceed their liquids' measured surface tensions), and were 0.76 J/m² too high on average, most of all on nitrides, SiC and diamond, and their differences were worse than predicting none (1.04 against 0.54 J/m²). The dipole is unchecked. Where two metals' barriers were calculated to differ by 0.65 eV or more, the measured difference was typically a third of that, so a ranking of metals is the calculation's, and may not hold in real contacts. The 25 electron barriers that were calculated at 0.6 eV or less, with 1.5 eV or more for holes, were 0.5 eV too low on average. About a fifth of the library was added after this comparison: most of its magnets, ordered alloys and semimetals, every crystal of over 24 atoms, and those with Pr, Nd or a noble gas. Eleven electron barriers with those metals, seven of them Cr's, were then 0.77 eV off, or 0.43 without Cr on BN, which was 2.2 eV too low. Three more were stopped unfinished.", "properties": {"electron barrier": {"bar": "missed, with an error in a change of substrate of 0.63 eV, against a bar of 0.40 and 1.31 for predicting no change", "least_change_taken_as_resolved": "0.65 eV"}, "hole barrier": {"bar": "missed, with an error in a change of substrate of 0.80 eV, against a bar of 0.40 and 1.71 for predicting no change", "least_change_taken_as_resolved": "0.8 eV"}}, "failed": {"a barrier's change between two metals on one substrate": "an error of 0.44 eV, against a bar of 0.40 and 0.38 for predicting no change", "work of separation": "an error in a change of 1.04 J/m², against a bar of 0.45 and 0.54 for predicting no change"}}, "known_limit": "Against measurements of liquid metals on crystals with a gap, this method's works of separation did worse than predicting no change. They are those of ideal, clean faces, and can be many times the measured ones, above all on diamond, SiC and nitrides. Our DFT code often warns that a k-mesh, which is shifted off Γ, lacks the crystal's symmetry. For 107 bulk crystals with that warning, the HSE06 gaps were within 0.1 eV of VASP's. Its effect on the slabs is untested.", "warnings": ["Nothing tests how far the two crystals would react in time, or whether this interface could be grown. Other faces, endings or oxygen contents can give very different values."], "caution": "Some of these results are doubtful; see the notes after them.", "substrate": {"formula": "ZrGeO4", "space_group": "I4_1/a", "lattice_lengths_A": [4.869, 4.869, 10.553], "face": "(001)", "cells_in_the_ending": 1, "outer_planes_before_relaxing": "O₂, ZrGe at 0.9 Å, O₂ at 1.7 Å, O₂ at 2.6 Å", "on_the_relaxed_bare_face": "each element's outermost atom lies at a depth of 0.0 Å for O, 0.7 Å for Ge and 1.0 Å for Zr", "hse06_gap_eV": 5.82, "r2scan_rvv10_gap_without_spin_orbit_coupling_eV": 4.63, "spin_orbit_coupling_included": true, "bare_ionisation_energy_eV": 8.82, "bare_electron_affinity_eV": 2.99}, "film": {"formula": "MoSi2", "space_group": "I4/mmm", "lattice_lengths_A": [3.198, 3.198, 7.817], "face": "(001)", "cells_in_the_ending": 1, "outer_planes_before_relaxing": "Si, Mo at 1.3 Å, Si at 2.6 Å", "on_the_relaxed_bare_face": "each element's outermost atom lies at a depth of 0.0 Å for Si and 1.2 Å for Mo", "note": "The lattice lengths are the unstrained crystal's, and the bare levels the strained film's.", "bare_work_function_eV": 4.6}, "fit": "5 cells of MoSi₂(001) on 2 of ZrGeO₄(001), with [2-10] along [110], in 47.4 Å² and 129 atoms; the film is strained by −3.7% and −3.7% in the plane and +2.0% along its normal", "values": {"electron_barrier_eV": 1.67, "hole_barrier_eV": 4.16, "work_of_separation_J_per_m2": 1.87, "shortest_distance_across_A": 1.62, "interface_dipole_eV": -0.06}, "standard_errors": {}, "definitions": {"electron_barrier_eV": "The substrate's conduction edge less the Fermi level.", "hole_barrier_eV": "The Fermi level less the substrate's valence edge.", "work_of_separation_J_per_m2": "The energy to part the interface into two relaxed slabs, with the film still strained.", "shortest_distance_across_A": "The shortest distance between an atom of the substrate and one of the film.", "interface_dipole_eV": "How far joining raises the film's levels against the substrate's, from where a common vacuum level puts them."}, "search": ["the learned potential PET-MAD, with D3's dispersion, relaxed 32 placings, and has a work of separation of 1.79 J/m² for this one", "ZrGeO₄ ends, before relaxing and in one cell of its face, in O₂, ZrGe at 0.9 Å, O₂ at 1.7 Å, O₂ at 2.6 Å", "MoSi₂ ends, before relaxing and in one cell of its face, in Si, Mo at 1.3 Å, Si at 2.6 Å"], "other_endings": [], "bonding": "shortest distance across 1.62 Å (Si–O, the film's atom first); contacts within 1.17 times their covalent radii and 0.7 Å of both atoms' shortest: Si–O 6.3 per nm² at 1.62–1.74 Å, Si–Zr 2.1 per nm² at 2.89 Å", "structure": {"cell_A": [[4.869, 4.869, 0.0], [-4.869, 4.869, 0.0], [0.0, 0.0, 43.2]], "symbols": "O O Zr Ge O O O O Zr Ge O O O O Zr Ge O O O O Zr Ge O O O O Zr Ge O O O O Zr Ge O O O O Zr Ge O O O O Zr Ge O O O O Zr Ge O O O O Zr Ge O O O O Zr Ge O O O O Zr Ge O O O O Zr Ge O O O O Zr Ge O O Si Mo Si Si Mo Si Si Mo Si Si Mo Si Si Mo Si Si Mo Si Si Mo Si Si Mo Si Si Mo Si Si Mo Si Si Mo Si Si Mo Si Si Mo Si Si Mo Si Si Mo Si", "substrate_atoms": 84, "positions_from_the_learned_potential_A": [[-1.05, 8.5, 6.56], [1.04, 1.23, 6.56], [2.43, 2.43, 7.52], [-0.0, 9.74, 7.3], [-1.25, 5.75, 8.23], [1.25, 3.98, 8.23], [1.32, 1.59, 9.26], [-1.32, 8.14, 9.26], [2.43, 4.87, 10.08], [-0.0, 7.3, 10.09], [0.84, 3.74, 10.94], [-0.84, 6.0, 10.94], [-3.27, 6.01, 11.86], [3.27, 3.73, 11.86], [0.0, 0.0, 12.73], [2.43, 2.43, 12.73], [1.14, 3.27, 13.6], [-1.14, 6.46, 13.6], [3.73, 4.03, 14.5], [-3.73, 5.71, 14.5], [-0.0, 2.43, 15.37], [-2.43, 4.87, 15.37], [-1.59, 6.17, 16.24], [1.59, 3.57, 16.24], [-0.84, 8.44, 17.14], [0.84, 1.3, 17.14], [2.43, 2.43, 18.01], [0.0, 0.0, 18.01], [-1.3, 5.71, 18.87], [1.3, 4.03, 18.87], [1.29, 1.58, 19.78], [-1.3, 8.13, 19.8], [2.46, 4.86, 20.6], [0.0, 7.28, 20.61], [0.88, 3.7, 21.44], [-0.86, 6.03, 21.55], [-3.39, 6.04, 22.5], [3.2, 3.78, 22.55], [4.71, 4.92, 23.26], [-2.28, 7.09, 23.56], [1.08, 3.29, 24.37], [0.24, 5.94, 24.6], [-1.05, 3.63, 6.56], [1.04, 6.1, 6.56], [2.43, 7.3, 7.52], [-0.0, 4.87, 7.3], [3.62, 5.75, 8.23], [-3.62, 3.98, 8.23], [1.32, 6.46, 9.26], [-1.32, 3.28, 9.26], [-2.43, 4.87, 10.08], [-0.0, 2.43, 10.09], [0.84, 8.61, 10.94], [-0.84, 1.13, 10.94], [1.59, 6.01, 11.86], [-1.59, 3.73, 11.86], [0.0, 4.87, 12.73], [2.43, 7.3, 12.73], [1.14, 8.14, 13.6], [-1.14, 1.59, 13.6], [-1.14, 4.03, 14.5], [1.14, 5.71, 14.5], [-0.0, 7.3, 15.37], [2.43, 4.87, 15.37], [3.27, 6.17, 16.24], [-3.27, 3.57, 16.24], [-0.84, 3.57, 17.14], [0.84, 6.17, 17.14], [-2.43, 2.43, 18.01], [0.0, 4.87, 18.01], [3.57, 5.71, 18.87], [-3.57, 4.03, 18.87], [1.29, 6.44, 19.77], [-1.33, 3.29, 19.81], [-2.47, 4.9, 20.65], [-0.01, 2.42, 20.59], [0.84, 8.55, 21.53], [-0.87, 1.18, 21.52], [1.61, 6.03, 22.35], [-1.59, 3.78, 22.45], [0.12, 4.76, 23.06], [2.19, 7.47, 23.19], [1.09, 8.44, 24.09], [-1.54, 1.85, 24.37], [-2.71, 5.13, 36.64], [-0.77, 4.16, 35.3], [-2.71, 5.13, 34.05], [0.21, 1.24, 32.72], [-2.71, 5.13, 31.42], [-0.77, 4.15, 30.11], [-2.71, 5.14, 28.78], [-0.79, 4.14, 27.5], [-2.7, 5.17, 26.16], [1.18, 3.19, 36.64], [-1.74, 7.08, 35.3], [1.18, 3.18, 34.05], [-0.77, 4.16, 32.72], [1.18, 3.18, 31.42], [-1.74, 7.09, 30.1], [1.17, 3.18, 28.79], [-1.74, 7.11, 27.52], [1.14, 3.25, 26.08], [4.1, 4.16, 36.64], [1.18, 8.05, 35.3], [4.1, 4.16, 34.05], [2.16, 5.13, 32.72], [4.1, 4.16, 31.42], [1.18, 8.05, 30.1], [4.12, 4.16, 28.76], [1.2, 8.05, 27.52], [4.05, 4.17, 26.02], [-1.74, 2.21, 36.64], [0.21, 1.24, 35.3], [-1.74, 2.21, 34.05], [1.18, 8.05, 32.72], [-1.74, 2.21, 31.42], [0.21, 1.23, 30.1], [-1.73, 2.2, 28.78], [0.23, 1.23, 27.48], [-1.68, 2.07, 26.08], [0.21, 6.11, 36.64], [2.15, 5.13, 35.3], [0.21, 6.11, 34.05], [-1.74, 7.08, 32.72], [0.21, 6.1, 31.42], [2.16, 5.13, 30.11], [0.2, 6.1, 28.8], [2.15, 5.12, 27.55], [0.23, 6.11, 26.21]], "relaxed_positions_A": [[-1.05, 8.5, 6.56], [1.04, 1.23, 6.56], [2.43, 2.43, 7.52], [-0.0, 9.74, 7.3], [-1.25, 5.75, 8.23], [1.25, 3.98, 8.23], [1.32, 1.59, 9.26], [-1.32, 8.14, 9.26], [2.43, 4.87, 10.08], [-0.0, 7.3, 10.09], [0.84, 3.74, 10.94], [-0.84, 6.0, 10.94], [-3.27, 6.01, 11.86], [3.27, 3.73, 11.86], [0.0, 0.0, 12.73], [2.43, 2.43, 12.73], [1.14, 3.27, 13.6], [-1.14, 6.46, 13.6], [3.73, 4.03, 14.5], [-3.73, 5.71, 14.5], [0.0, 2.43, 15.37], [-2.43, 4.87, 15.37], [-1.59, 6.17, 16.24], [1.59, 3.57, 16.24], [-0.84, 8.44, 17.14], [0.84, 1.3, 17.14], [2.43, 2.43, 18.01], [0.0, 0.0, 18.01], [-1.3, 5.71, 18.87], [1.3, 4.03, 18.87], [1.28, 1.59, 19.77], [-1.29, 8.13, 19.78], [2.46, 4.86, 20.64], [-0.0, 7.27, 20.62], [0.86, 3.72, 21.46], [-0.87, 6.02, 21.53], [-3.38, 6.04, 22.46], [3.21, 3.78, 22.52], [4.73, 4.93, 23.28], [-2.25, 7.1, 23.54], [1.12, 3.3, 24.31], [0.42, 6.01, 24.59], [-1.05, 3.63, 6.56], [1.04, 6.1, 6.56], [2.43, 7.3, 7.52], [-0.0, 4.87, 7.3], [3.62, 5.75, 8.23], [-3.62, 3.98, 8.23], [1.32, 6.46, 9.26], [-1.32, 3.28, 9.26], [-2.43, 4.87, 10.08], [-0.0, 2.43, 10.09], [0.84, 8.61, 10.94], [-0.84, 1.13, 10.94], [1.59, 6.01, 11.86], [-1.59, 3.73, 11.86], [0.0, 4.87, 12.73], [2.43, 7.3, 12.73], [1.14, 8.14, 13.6], [-1.14, 1.59, 13.6], [-1.14, 4.03, 14.5], [1.14, 5.71, 14.5], [0.0, 7.3, 15.37], [2.43, 4.87, 15.37], [3.27, 6.17, 16.24], [-3.27, 3.57, 16.24], [-0.84, 3.57, 17.14], [0.84, 6.17, 17.14], [-2.43, 2.43, 18.01], [0.0, 4.87, 18.01], [3.57, 5.71, 18.87], [-3.57, 4.03, 18.87], [1.28, 6.44, 19.75], [-1.32, 3.29, 19.79], [-2.48, 4.9, 20.68], [-0.02, 2.43, 20.62], [0.83, 8.54, 21.52], [-0.88, 1.18, 21.51], [1.58, 6.03, 22.32], [-1.6, 3.74, 22.43], [0.08, 4.76, 23.12], [2.19, 7.43, 23.2], [1.15, 8.46, 24.11], [-1.49, 1.78, 24.31], [-2.66, 5.11, 36.58], [-0.71, 4.13, 35.24], [-2.66, 5.11, 33.99], [0.26, 1.21, 32.66], [-2.66, 5.1, 31.36], [-0.72, 4.13, 30.05], [-2.65, 5.12, 28.68], [-0.76, 4.1, 27.34], [-2.61, 5.13, 26.06], [1.24, 3.16, 36.58], [-1.69, 7.05, 35.24], [1.23, 3.16, 33.99], [-0.71, 4.13, 32.66], [1.23, 3.16, 31.36], [-1.69, 7.06, 30.04], [1.2, 3.15, 28.7], [-1.69, 7.11, 27.46], [1.17, 3.23, 26.04], [4.16, 4.13, 36.58], [1.23, 8.03, 35.24], [4.15, 4.13, 33.99], [2.21, 5.1, 32.66], [4.16, 4.13, 31.36], [1.24, 8.03, 30.04], [4.18, 4.15, 28.68], [1.26, 8.01, 27.46], [4.11, 4.13, 25.99], [-1.69, 2.19, 36.58], [0.26, 1.21, 35.24], [-1.69, 2.18, 33.99], [1.23, 8.03, 32.66], [-1.69, 2.18, 31.36], [0.27, 1.21, 30.06], [-1.66, 2.16, 28.7], [0.31, 1.19, 27.28], [-1.6, 2.04, 26.03], [0.26, 6.08, 36.58], [2.21, 5.11, 35.24], [0.26, 6.08, 33.99], [-1.69, 7.05, 32.66], [0.26, 6.08, 31.36], [2.21, 5.1, 30.05], [0.24, 6.09, 28.74], [2.19, 5.1, 27.47], [0.23, 6.08, 26.2]], "largest_force_eV_per_A": 0.062}, "notes_on_the_results": {"warnings": ["The joined cell has rearranged, moving an atom of O in ZrGeO₄ by 1.7 Å, and another search could end elsewhere.", "The crystals have begun to react or mix, and the values include that. These atoms have lost at least half of their shortest bonds to their own crystal, and are bonded to the other: 1 O of ZrGeO₄ (from Ge to Si)."]}, "run_times": ["structure search with the learned potential PET-MAD and D3 (129 atoms): 237 s on 16 vCPUs (Intel Xeon).", "r²SCAN+rVV10 potentials and edges of a bulk crystal in our DFT code (12 atoms): 6 s on 16 vCPUs (AMD EPYC).", "HSE06 band edges of a bulk crystal in our DFT code (12 atoms): 14 s on 16 vCPUs (AMD EPYC).", "r²SCAN+rVV10 relaxation of a slab in our DFT code, 3 runs (45 to 129 atoms): 34 to 180 s each on 16 vCPUs (AMD EPYC, Intel Xeon).", "r²SCAN+rVV10 single point of a slab in our DFT code, 3 runs (45 to 129 atoms): 36 to 388 s each on 16 vCPUs (AMD EPYC, Intel Xeon)."]}